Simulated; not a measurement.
{"formula": "RuAs4", "space_group": "P2_1/c", "property": "effective masses", "method": {"name": "r²SCAN without spin–orbit coupling or phonons, as the bare bands' conductivity masses, averaged over each edge's carriers at 300 K", "program": "The DFT code and BoltzTraP2 26.3.1", "known_error": "We have no test on the edges of a gap that may lie between d levels, whose masses depend strongly on the functional."}, "notes": ["A carrier's mass is the harmonic mean over directions.", "The distance to the next band is the least at one k-point, among the states within 0.1 eV of the edge.", "Coordinates of k are in the reciprocal axes of the conventional cell."], "caution": "Some of these results are doubtful; see the notes after them.", "values": {"electron_mass_mₑ": 0.52, "electron_masses_by_direction_mₑ": {"along b": 0.28, "along a": 0.58, "normal to the ab plane": 1.9}, "electron_density_of_states_mass_mₑ": 0.84, "effective_density_of_conduction_states_at_300_K_per_cm3": 1.9e+19, "conduction_bottom_at": "zone-boundary point k = (0.5, 0, 0)", "distance_to_the_next_conduction_band_eV": 0.54, "hole_mass_mₑ": 0.52, "hole_masses_by_direction_mₑ": {"at 13° from [10−1]": 0.39, "along b": 0.47, "at 10° from [101]": 0.94}, "hole_density_of_states_mass_mₑ": 0.99, "effective_density_of_valence_states_at_300_K_per_cm3": 2.5e+19, "valence_top_at": "near k = (0.49, 0.41, −0.01)", "distance_to_the_next_valence_band_eV": 0.09}, "structure": {"cell": {"a": 5.049, "b": 5.048, "c": 7.514, "beta": 99.77}, "sites": [["Ru", "2a", 0, 0, 0], ["As", "4e", 0.2002, 0.1931, 0.748], ["As", "4e", 0.3703, 0.6615, 0.0851]], "relaxed_in": "r²SCAN", "starting_structure": "a guess, made by putting other elements into another crystal's structure, and relaxing or resizing it with learned potentials"}, "ground_state": {"method": "r²SCAN", "program": "dft", "energy_above_hull_meV_per_atom": 61, "magnetic_order": "none"}, "notes_on_the_results": {"notes": ["The gap of these bands, 0.28 eV, is well under HSE06's with spin–orbit coupling, 0.73, but HSE06 can overstate the gaps of such compounds, so either may be the nearer.", "The remaining notes are on the crystal's structure and ground state.", "Another structure of this formula, one built by analogy with a form of RuP₄, in space group P-1, lies 31 meV per atom below the crystal.", "In r²SCAN, a gap as narrow as this crystal's is often half the real one, or less."]}, "run_times": {"this_property": ["r²SCAN single point with band energies, 5 runs (10 atoms, 120 k-points): from 7 s (bands at 268 k-points) to 15 s (bands at 84 k-points) on 16 vCPUs, summing to 52 s.", "r²SCAN single point with band energies (10 atoms, 120 k-points, bands at 1 k-point): 22 s on 4 vCPUs (Intel Xeon).", "BoltzTraP2, band interpolation and Boltzmann transport (10 atoms, 4 bands, 599 irreducible k-points): 6 s on 4 vCPUs (Intel Xeon).", "Together these used 16 vCPU-minutes."]}}